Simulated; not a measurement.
{"formula": "LaInOSe2", "space_group": "Aem2", "property": "effective masses", "method": {"name": "r²SCAN without spin–orbit coupling or phonons, as the bare bands' conductivity masses, averaged over each edge's carriers at 300 K", "program": "The DFT code and BoltzTraP2 26.3.1", "known_error": "In our tests against HSE06 with spin–orbit coupling, r²SCAN's mean masses were 8% off for the electrons of 12 semiconductors and 13% off for the holes of nine, which were mostly too light."}, "notes": ["A carrier's mass is the harmonic mean over directions.", "The distance to the next band is the least at one k-point, among the states within 0.1 eV of the edge.", "Spin–orbit coupling on its heavy atoms can change the masses markedly.", "Coordinates of k are in the reciprocal axes of the conventional cell.", "The remaining notes are on the crystal's structure and ground state.", "The gap in r²SCAN is typically 20 to 30% too narrow, by our tests."], "values": {"electron_mass_mₑ": 1.1, "electron_masses_by_direction_mₑ": {"along c": 0.76, "along b": 0.77, "along a": 8.8}, "electron_density_of_states_mass_mₑ": 1.5, "effective_density_of_conduction_states_at_300_K_per_cm3": 4.6e+19, "conduction_bottom_at": "zone-boundary point k = (0.5, 0, 0)", "distance_to_the_next_conduction_band_eV": 0.17, "hole_mass_mₑ": 1.3, "hole_masses_by_direction_mₑ": {"along b": 0.89, "along c": 0.97, "along a": 5.3}, "hole_density_of_states_mass_mₑ": 2.3, "effective_density_of_valence_states_at_300_K_per_cm3": 8.9e+19, "valence_top_at": "Γ", "distance_to_the_next_valence_band_eV": 0.0}, "structure": {"cell": {"a": 13.417, "b": 5.831, "c": 5.927}, "sites": [["La", "4c", 0.0899, 0.25, 0], ["In", "4c", 0.3907, 0.25, 0.4379], ["O", "4a", 0, 0, 0.2483], ["Se", "4c", 0.2059, 0.25, 0.5009], ["Se", "4c", 0.4134, 0.25, 0.9843]], "relaxed_in": "r²SCAN", "starting_structure": "a guess, made by putting other elements into another crystal's structure, and relaxing or resizing it with learned potentials"}, "ground_state": {"method": "r²SCAN", "program": "dft", "energy_above_hull_meV_per_atom": 0, "magnetic_order": "none"}, "run_times": {"this_property": ["r²SCAN single point with band energies, 2 runs (10 atoms, 36 k-points): 26 s (bands at 62 k-points) and 33 s (bands at 90 k-points) on 4 vCPUs (AMD EPYC).", "r²SCAN single point with band energies, 4 runs (10 atoms, 36 k-points): from 19 s (bands at 189 k-points) to 26 s (bands at 320 k-points) on 16 vCPUs (AMD EPYC), summing to 95 s.", "BoltzTraP2, band interpolation and Boltzmann transport (10 atoms, 6 bands, 567 irreducible k-points): 28 s on 4 vCPUs (Intel Xeon).", "Together these used 31 vCPU-minutes."]}}